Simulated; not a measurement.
{"formula": "AlAsS4", "space_group": "I222", "property": "dielectric response", "method": {"name": "r²SCAN perturbation theory for the field, and r²SCAN+rVV10 finite displacements for the vibrations, at 0 K", "program": "dft", "known_error": "In our tests against measurements, in r²SCAN, electronic permittivities of main-group and closed-shell compounds were typically 4% too high (65 crystals), and static ones under 20 were 4% off (85, mostly measured at room temperature)."}, "notes": ["The indices and the reflectance, at normal incidence, hold well below the gap and above the vibrations, and the polarisability is by Clausius and Mossotti's relation. A single permittivity is a mean over directions, and the single index and the reflectance follow from the mean electronic permittivity. The principal indices are listed lowest first, and the birefringence is their spread.", "Tensors have x along a and y in the plane of a and b, and a Born tensor is that of the atom at its site's listed position, with a row for each direction of the field.", "The listed frequencies are harmonic, at Γ and transverse, with each degenerate set given once. Stability away from Γ wasn't calculated.", "The static permittivity is for a cell that keeps its shape, so it leaves out any part from a piezoelectric strain.", "The remaining notes are on the crystal's structure and ground state.", "The gap in r²SCAN+rVV10 is typically 20 to 30% too narrow, by our tests."], "caution": "Some of these results are doubtful; see the notes after them.", "values": {"static_permittivity": 5.58, "electronic_permittivity": 4.28, "ionic_permittivity": 1.29, "refractive_index": 2.07, "principal_refractive_indices": [1.915, 2.005, 2.272], "birefringence": 0.358, "reflectance_below_the_gap": 0.121, "electronic_polarisability_Å3_per_formula_unit": 19.1, "static_permittivity_tensor": [[8.0, 0, 0], [0, 4.11, 0], [0, 0, 4.61]], "electronic_permittivity_tensor": [[5.16, 0, 0], [0, 3.67, 0], [0, 0, 4.02]], "born_charges_e": [{"site": "Al", "mean": 2.3, "tensor": [[4.07, 0, 0], [0, 1.29, 0], [0, 0, 1.54]]}, {"site": "As", "mean": 2.57, "tensor": [[3.92, 0, 0], [0, 1.8, 0], [0, 0, 1.98]]}, {"site": "S", "mean": -1.22, "tensor": [[-2.0, 0.04, -0.02], [0.08, -0.77, -0.23], [0.05, -0.32, -0.88]]}], "infrared_active_frequencies_cm-1": [73, 124, 131, 162, 170, 282, 354, 365, 382, 458, 466, 505], "permittivity_that_each_adds": [0.0, 0.01, 0.02, 0.06, 0.06, 0.08, 0.0, 0.0, 0.79, 0.12, 0.08, 0.08], "other_optical_frequencies_cm-1": [129, 326, 396], "highest_polar_longitudinal_frequency_cm-1": 528}, "structure": {"cell": {"a": 5.825, "b": 5.914, "c": 8.911}, "sites": [["Al", "2a", 0, 0, 0], ["As", "2b", 0.5, 0, 0], ["S", "8k", 0.2383, 0.2923, 0.3714]], "relaxed_in": "r²SCAN+rVV10", "starting_structure": "a guess, made by putting other elements into another crystal's structure, and relaxing or resizing it with learned potentials"}, "ground_state": {"method": "r²SCAN+rVV10", "program": "dft", "energy_above_hull_meV_per_atom": 101, "magnetic_order": "none"}, "notes_on_the_results": {"notes": ["Of the 1.29 that the ions add to the mean permittivity, 0.79 comes from the vibration at 382 cm⁻¹ (kinetic energy 52% S, 29% Al and 19% As) and 0.12 from that at 458 cm⁻¹ (56% S, 26% Al and 18% As). The polar vibrations' mean frequency, weighted by what each adds and taken over inverse squares, is 327 cm⁻¹. That leaves out those under 162 cm⁻¹, which together add only 0.03.", "The lowest optical vibration's kinetic energy is 100% S, and the highest one's 49% Al, 39% S and 12% As.", "The stiffness against its softest strain is too small, or too uncertain, to tell whether the structure is mechanically stable.", "The remaining notes are on the crystal's structure and ground state.", "Another structure of this formula, one built by analogy with a form of AlPS₄, in space group P-42c, lies 14 meV per atom below the crystal."]}, "run_times": {"this_property": ["r²SCAN+rVV10 finite-difference Γ-point phonons with their ground state (6 atoms, 5×5×5 k-mesh): 52 s on 16 vCPUs (Intel Xeon).", "r²SCAN DFPT permittivity and Born charges with their ground state (6 atoms, 5×5×5 k-mesh, further k-points of its own for the field's response): 11 s on 16 vCPUs (Intel Xeon).", "Together these used 17 vCPU-minutes."]}}